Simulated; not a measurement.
{"series": "Adsorption of SiH2(NEt2)2 on monoclinic ZrO₂(-111)", "what_changes": "how the surface is ended", "about": "These values are gathered from the members' own records, and the series may have further members that aren't given here. A pair of members is compared in the methods that have both. The methods disagree on it if two put it in opposite orders, each by more than any stated margin, and it's otherwise too close to tell if one is within that margin. Signs are counted likewise. A percentage is null where the mean size is within the margin. Agreement between methods doesn't show that they're right.", "quantities": [{"quantity": "adsorption energy, in eV", "methods_and_checks": ["Plane-wave PAW DFT, with one adsorbate in a periodic slab's cell. A learned potential proposed the poses, r²SCAN+rVV10 relaxed the best, and the other functionals took its lowest structure, which they relaxed again on metals and left as it was elsewhere, so another form may be lower in them. Each value is for the lowest structure found in which the adsorbate stays whole, counted from the clean slab and the free adsorbate, and is negative for binding. A member that reacted in every start, or in effect in its lowest structure, is missing. Reactions weren't searched for and no barrier was calculated, so a member with no remark on a lower product may be only metastable too. Members can also differ in their cell, as each one's coverage shows, and unlike surfaces in their slab's thickness and in how fully they're ended."], "members": [{"member": "bare monoclinic ZrO₂(-111)", "note": "0.8 per nm²; Si bonded to the surface's O at 1.72 Å; its class is unchecked against measurements", "r²SCAN+rVV10": -2.03, "rev-vdW-DF2": -1.59, "RPBE-D3": -1.61, "HSE06-D3": -2.42, "ωB97M-V": -2.18}, {"member": "fluorinated monoclinic ZrO₂(-111), with 18.0 F per nm²", "note": "0.8 per nm²; H bonded to the surface's Zr at 2.19 Å, with 1 Zr–F bond of the slab opened; counted from a metastable form of the clean slab; its class is unchecked against measurements", "r²SCAN+rVV10": -1.06, "rev-vdW-DF2": -0.88, "RPBE-D3": -0.89, "HSE06-D3": -1.27, "ωB97M-V": -1.12}, {"member": "hydroxylated monoclinic ZrO₂(-111), with 4.5 bridging OH per nm²", "note": "0.8 per nm²; Si bonded to the surface's O at 1.71 Å, hydrogen-bonded, with 1 Zr–O bond of the slab opened; its class is unchecked against measurements", "r²SCAN+rVV10": -1.81, "rev-vdW-DF2": -1.42, "RPBE-D3": -1.49, "HSE06-D3": -2.27, "ωB97M-V": -1.94}], "agreement": {"margin": 0.05, "all methods": {"on_each_member's_sign": {"agree": 3, "disagree": 0}, "on_each_pair's_order": {"agree": 3, "disagree": 0}}, "rev-vdW-DF2 against r²SCAN+rVV10": {"on_each_member's_sign": {"agree": 3, "disagree": 0}, "on_each_pair's_order": {"agree": 3, "disagree": 0}, "mean_difference": 0.337, "mean_absolute_difference_as_percent_of_the_mean_size": 20.6, "mean_absolute_difference_in_changes_between_members_as_percent_of_their_mean_size": 26.8}, "RPBE-D3 against r²SCAN+rVV10": {"on_each_member's_sign": {"agree": 3, "disagree": 0}, "on_each_pair's_order": {"agree": 3, "disagree": 0}, "mean_difference": 0.303, "mean_absolute_difference_as_percent_of_the_mean_size": 18.6, "mean_absolute_difference_in_changes_between_members_as_percent_of_their_mean_size": 25.8}, "HSE06-D3 against r²SCAN+rVV10": {"on_each_member's_sign": {"agree": 3, "disagree": 0}, "on_each_pair's_order": {"agree": 3, "disagree": 0}, "mean_difference": -0.353, "mean_absolute_difference_as_percent_of_the_mean_size": 21.6, "mean_absolute_difference_in_changes_between_members_as_percent_of_their_mean_size": 25.8}, "ωB97M-V against r²SCAN+rVV10": {"on_each_member's_sign": {"agree": 3, "disagree": 0}, "on_each_pair's_order": {"agree": 3, "disagree": 0}, "mean_difference": -0.113, "mean_absolute_difference_as_percent_of_the_mean_size": 6.9, "mean_absolute_difference_in_changes_between_members_as_percent_of_their_mean_size": 9.3}}}]}